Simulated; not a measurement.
{"material": "P6₃/mcm Ta₅N₆(10-10) on I-42m Cu₂ZnGeS₄(001)", "family": "metals on semiconductors and insulators", "design": {"substrate": "Cu2ZnGeS4", "film": "Ta5N6", "fit": 1}, "method": "One abrupt interface between two stoichiometric slabs in vacuum, at 0 K, with the film strained to the substrate. Indices are on the axes of each space group's standard setting. Each crystal was relaxed beforehand in r²SCAN+rVV10 in VASP. The learned potential PET-MAD ranked its faces and endings, and with D3 chose the arrangement, and but for magnetic metals and some other magnets set the film's thinning and inner displacements and each slab's far face, which DFT holds as they are. r²SCAN+rVV10 in our DFT code (PAW, 480 eV, dipole correction) relaxed up to 6 Å on each side of the interface, and the same atoms of each slab alone, for up to three pairs of endings. The values are those of the pair with the highest work of separation less the cost of its two cuts, which is the potential's less what the bare slabs gain in DFT. Band edges are those of the unstrained bulk crystals in HSE06, plus any spin–orbit shift from r²SCAN in VASP, lined up by the atoms' potentials in each slab's middle, and followed to the interface along any field there.", "check_against_measurements": {"summary": "The barriers were compared with published measurements on 249 pairs, whatever face was measured and with a pair's two barriers related by its measured gap, and were 0.45 eV off for electrons and 0.53 for holes (root mean square), with the largest misses on wide gaps. Their differences between two substrates under one metal beat predicting none, though for electrons only narrowly without the gaps of over 5 eV, but those between two metals on one substrate didn't: they were 0.44 eV off against 0.38, though 70% of those measured at 0.2 eV or more had the right sign. The works were compared with those of 62 pairs, mostly from liquid drops on ceramics or glass and then raised by 28% (the median by which the solid metals' calculated surface energies exceed their liquids' measured surface tensions), and were 0.76 J/m² too high on average, most of all on nitrides, SiC and diamond, and their differences were worse than predicting none (1.04 against 0.54 J/m²). The dipole is unchecked. Where two metals' barriers were calculated to differ by 0.65 eV or more, the measured difference was typically a third of that, so a ranking of metals is the calculation's, and may not hold in real contacts. The 25 electron barriers that were calculated at 0.6 eV or less, with 1.5 eV or more for holes, were 0.5 eV too low on average. About a fifth of the library was added after this comparison: most of its magnets, ordered alloys and semimetals, every crystal of over 24 atoms, and those with Pr, Nd or a noble gas. Eleven electron barriers with those metals, seven of them Cr's, were then 0.77 eV off, or 0.43 without Cr on BN, which was 2.2 eV too low. Three more were stopped unfinished.", "properties": {"electron barrier": {"bar": "missed, with an error in a change of substrate of 0.63 eV, against a bar of 0.40 and 1.31 for predicting no change", "least_change_taken_as_resolved": "0.65 eV"}, "hole barrier": {"bar": "missed, with an error in a change of substrate of 0.80 eV, against a bar of 0.40 and 1.71 for predicting no change", "least_change_taken_as_resolved": "0.8 eV"}}, "failed": {"a barrier's change between two metals on one substrate": "an error of 0.44 eV, against a bar of 0.40 and 0.38 for predicting no change", "work of separation": "an error in a change of 1.04 J/m², against a bar of 0.45 and 0.54 for predicting no change"}}, "warnings": ["Nothing tests how far the two crystals would react in time, or whether this interface could be grown. Other faces, endings or oxygen contents can give very different values."], "caution": "Some of these results are doubtful; see the notes after them.", "substrate": {"formula": "Cu2ZnGeS4", "space_group": "I-42m", "lattice_lengths_A": [5.262, 5.262, 10.58], "face": "(001)", "cells_in_the_ending": 1, "outer_planes_before_relaxing": "Cu, S₂ at 1.3 Å, ZnGe at 2.6 Å (the cut goes through a plane of Cu₂, and leaves it partly filled, with Cu)", "on_the_relaxed_bare_face": "each element's outermost atom lies at a depth of 0.0 Å for Cu, 0.3 Å for S, 1.6 Å for Zn and 1.7 Å for Ge", "hse06_gap_eV": 1.66, "r2scan_rvv10_gap_without_spin_orbit_coupling_eV": 0.8, "spin_orbit_coupling_included": true, "bare_ionisation_energy_eV": 5.42, "bare_electron_affinity_eV": 3.75}, "film": {"formula": "Ta5N6", "space_group": "P6_3/mcm", "lattice_lengths_A": [5.175, 5.175, 10.404], "face": "(10-10)", "cells_in_the_ending": 1, "outer_planes_before_relaxing": "Ta₄N₄, Ta₄N₄ at 1.5 Å", "on_the_relaxed_bare_face": "each element's outermost atom lies at a depth of 0.0 Å for N and 0.1 Å for Ta", "note": "The lattice lengths are the unstrained crystal's, and the bare levels the strained film's.", "bare_work_function_eV": 4.03}, "fit": "1 cell of Ta₅N₆(10-10) on 2 of Cu₂ZnGeS₄(001), with [1-210] along [100], in 55.4 Å² and 146 atoms; the film is strained by +1.7% and +1.2% in the plane and −0.8% along its normal", "values": {"electron_barrier_eV": 0.75, "hole_barrier_eV": 0.91, "work_of_separation_J_per_m2": 2.81, "shortest_distance_across_A": 2.03, "interface_dipole_eV": -0.47}, "standard_errors": {}, "definitions": {"electron_barrier_eV": "The substrate's conduction edge less the Fermi level.", "hole_barrier_eV": "The Fermi level less the substrate's valence edge.", "work_of_separation_J_per_m2": "The energy to part the interface into two relaxed slabs, with the film still strained.", "shortest_distance_across_A": "The shortest distance between an atom of the substrate and one of the film.", "interface_dipole_eV": "How far joining raises the film's levels against the substrate's, from where a common vacuum level puts them."}, "search": ["the learned potential PET-MAD, with D3's dispersion, relaxed 32 placings of 3 pairs of endings, and has a work of separation of 2.67 J/m² for this one", "Cu₂ZnGeS₄ ends, before relaxing and in one cell of its face, in Cu, S₂ at 1.3 Å, ZnGe at 2.6 Å (the cut goes through a plane of Cu₂, and leaves it partly filled, with Cu)", "Ta₅N₆ ends, before relaxing and in one cell of its face, in Ta₄N₄, Ta₄N₄ at 1.5 Å"], "other_endings": ["in the same DFT with Ta₅N₆ ending in TaN₂, Ta₄N₄ at 1.5 Å, Ta₄N₄ at 3.0 Å (the cut goes through a plane of Ta₂N₄, and leaves it partly filled, with TaN₂), which ranks 1.16 J/m² behind: electron barrier 1.10 eV, hole barrier 0.56 eV, dipole −0.77 eV and work of separation 1.53 J/m², with a bare work function of 4.09 eV for Ta₅N₆ and N–Cu nearest across (its joined cell's furthest atom, of S, moved 1.42 Å; less sure, for charge in r²SCAN's own bands and a rearranged joined cell)", "in the same DFT with Ta₅N₆ ending in Ta₂N₄, Ta₄N₄ at 1.5 Å, Ta₄N₄ at 3.0 Å, which ranks 1.43 J/m² behind: electron barrier 0.96 eV, hole barrier 0.71 eV, dipole −0.52 eV and work of separation 1.33 J/m², with a bare work function of 4.19 eV for Ta₅N₆ and N–Cu nearest across (its joined cell's furthest atom, of S, moved 1.31 Å; less sure, for a rearranged joined cell)"], "bonding": "shortest distance across 2.03 Å (N–Cu, the film's atom first); contacts within 1.17 times their covalent radii and 0.7 Å of both atoms' shortest: N–Cu 3.6 per nm² at 2.03–2.18 Å, Ta–S 14.4 per nm² at 2.41–2.55 Å, Ta–Cu 1.8 per nm² at 2.83 Å", "structure": {"cell_A": [[5.262, 0.0, 0.0], [0.0, 10.525, 0.0], [0.0, 0.0, 51.2]], "symbols": "Cu S S Zn Ge S S Cu Cu S S Zn Ge S S Cu Cu S S Zn Ge S S Cu Cu S S Zn Ge S S Cu Cu S S Zn Ge S S Cu Cu S S Zn Ge S S Cu Cu S S Zn Ge S S Cu Cu S S Zn Ge S S Cu Cu S S Zn Ge S S Cu Cu S S Zn Ge S S Cu Ta Ta N N N N Ta Ta Ta Ta N N N N N N N N Ta Ta Ta Ta Ta Ta N N N N Ta Ta Ta Ta N N N N N N N N Ta Ta Ta Ta Ta Ta N N N N Ta Ta Ta Ta N N N N N N N N Ta Ta Ta Ta", "substrate_atoms": 80, "positions_from_the_learned_potential_A": [[2.62, 0.0, 6.54], [1.22, 1.54, 6.8], [4.03, 3.74, 6.8], [5.26, 0.0, 8.13], [2.63, 2.63, 8.17], [1.36, 3.93, 9.53], [3.9, 1.35, 9.53], [0.0, 2.63, 10.8], [2.63, 0.0, 10.83], [3.99, 3.99, 12.12], [1.28, 1.28, 12.12], [2.63, 2.63, 13.47], [0.0, 0.0, 13.47], [3.99, 1.28, 14.81], [1.28, 3.99, 14.81], [2.63, 0.0, 16.11], [0.0, 2.63, 16.11], [1.36, 1.36, 17.41], [3.91, 3.91, 17.41], [0.0, 0.0, 18.76], [2.63, 2.63, 18.76], [1.36, 3.91, 20.1], [3.91, 1.36, 20.1], [0.0, 2.63, 21.4], [2.63, 0.0, 21.4], [3.99, 3.99, 22.7], [1.28, 1.28, 22.7], [2.63, 2.63, 24.05], [0.0, 0.0, 24.05], [3.99, 1.28, 25.39], [1.28, 3.99, 25.39], [2.55, 0.07, 26.69], [0.06, 2.54, 26.7], [1.33, 1.33, 28.12], [3.95, 3.84, 27.98], [5.07, 0.27, 29.5], [2.21, 3.15, 29.34], [3.55, 4.31, 31.18], [3.49, 1.35, 30.95], [4.21, 6.46, 30.89], [2.62, 5.27, 6.54], [1.22, 6.8, 6.8], [4.03, 9.0, 6.8], [5.26, 5.27, 8.13], [2.63, 7.9, 8.17], [1.36, 9.19, 9.53], [3.9, 6.61, 9.53], [0.0, 7.89, 10.8], [2.63, 5.27, 10.83], [3.99, 9.25, 12.12], [1.28, 6.54, 12.12], [2.63, 7.89, 13.47], [0.0, 5.26, 13.47], [3.99, 6.54, 14.81], [1.28, 9.25, 14.81], [2.63, 5.26, 16.11], [0.0, 7.89, 16.11], [1.36, 6.62, 17.41], [3.91, 9.17, 17.41], [0.0, 5.26, 18.76], [2.63, 7.89, 18.76], [1.36, 9.17, 20.1], [3.91, 6.62, 20.1], [0.0, 7.89, 21.4], [2.63, 5.26, 21.4], [3.99, 9.25, 22.7], [1.28, 6.54, 22.7], [2.63, 7.89, 24.05], [0.0, 5.26, 24.05], [3.99, 6.54, 25.39], [1.28, 9.25, 25.39], [2.69, 5.19, 26.68], [5.21, 7.93, 26.77], [1.48, 6.7, 27.9], [3.96, 9.37, 27.99], [0.42, 4.95, 29.16], [3.26, 7.53, 29.06], [1.11, 9.54, 31.03], [1.18, 6.42, 31.16], [3.14, 8.62, 31.24], [0.37, 8.0, 44.61], [4.22, 2.74, 44.61], [0.42, 1.42, 44.66], [4.18, 9.31, 44.65], [4.18, 6.69, 44.66], [0.42, 4.05, 44.66], [3.13, 8.0, 43.33], [1.47, 2.74, 43.33], [4.93, 5.37, 43.44], [4.93, 0.11, 43.44], [3.22, 1.39, 43.29], [1.38, 6.66, 43.29], [3.22, 4.08, 43.29], [1.38, 9.34, 43.29], [3.98, 9.34, 41.82], [0.62, 4.08, 41.82], [3.98, 6.66, 41.82], [0.62, 1.4, 41.82], [2.3, 5.37, 41.79], [2.3, 0.11, 41.79], [4.13, 2.74, 41.73], [0.47, 8.0, 41.73], [3.19, 8.0, 40.31], [1.41, 2.74, 40.31], [3.17, 1.39, 40.31], [1.43, 9.35, 40.32], [1.43, 6.65, 40.32], [3.17, 4.09, 40.32], [0.51, 8.0, 38.88], [4.08, 2.74, 38.87], [2.3, 5.37, 38.83], [2.3, 0.11, 38.83], [0.58, 1.39, 38.79], [4.02, 6.65, 38.79], [0.58, 4.09, 38.8], [4.02, 9.35, 38.8], [1.38, 9.36, 37.39], [3.22, 4.08, 37.39], [1.38, 6.66, 37.39], [3.22, 1.39, 37.39], [4.93, 5.38, 37.35], [4.92, 0.11, 37.34], [1.48, 2.73, 37.32], [3.13, 8.01, 37.31], [0.55, 8.02, 35.86], [4.05, 2.73, 35.86], [0.55, 1.38, 35.89], [4.05, 9.35, 35.88], [4.05, 6.69, 35.9], [0.56, 4.06, 35.92], [3.11, 8.03, 34.43], [1.5, 2.73, 34.45], [4.93, 5.35, 34.5], [4.94, 0.13, 34.41], [3.25, 1.42, 34.29], [1.34, 6.7, 34.33], [3.26, 4.05, 34.35], [1.36, 9.35, 34.28], [3.96, 9.39, 32.96], [0.65, 4.1, 33.05], [3.97, 6.62, 33.07], [0.65, 1.39, 32.97], [2.26, 5.34, 33.04], [2.25, 0.14, 32.92], [4.38, 2.76, 32.86], [0.27, 8.01, 32.84]], "relaxed_positions_A": [[2.62, 0.0, 6.54], [1.22, 1.54, 6.8], [4.03, 3.74, 6.8], [5.26, 0.0, 8.13], [2.63, 2.63, 8.17], [1.36, 3.93, 9.53], [3.9, 1.35, 9.53], [0.0, 2.63, 10.8], [2.63, 0.0, 10.83], [3.99, 3.99, 12.12], [1.28, 1.28, 12.12], [2.63, 2.63, 13.47], [0.0, 0.0, 13.47], [3.99, 1.28, 14.81], [1.28, 3.99, 14.81], [2.63, 0.0, 16.11], [0.0, 2.63, 16.11], [1.36, 1.36, 17.41], [3.91, 3.91, 17.41], [0.0, 0.0, 18.76], [2.63, 2.63, 18.76], [1.36, 3.91, 20.1], [3.91, 1.36, 20.1], [0.0, 2.63, 21.4], [2.63, 0.0, 21.4], [3.99, 3.99, 22.7], [1.28, 1.28, 22.7], [2.63, 2.63, 24.05], [0.0, 0.0, 24.05], [3.99, 1.28, 25.39], [1.28, 3.99, 25.39], [2.55, 0.06, 26.75], [0.12, 2.47, 26.71], [1.35, 1.34, 28.24], [3.91, 3.81, 27.88], [5.15, 0.13, 29.61], [2.02, 3.4, 29.14], [3.45, 4.0, 31.19], [3.48, 0.99, 31.11], [4.1, 6.18, 30.99], [2.62, 5.27, 6.54], [1.22, 6.8, 6.8], [4.03, 9.0, 6.8], [5.26, 5.27, 8.13], [2.63, 7.9, 8.17], [1.36, 9.19, 9.53], [3.9, 6.61, 9.53], [0.0, 7.89, 10.8], [2.63, 5.27, 10.83], [3.99, 9.25, 12.12], [1.28, 6.54, 12.12], [2.63, 7.89, 13.47], [0.0, 5.26, 13.47], [3.99, 6.54, 14.81], [1.28, 9.25, 14.81], [2.63, 5.26, 16.11], [0.0, 7.89, 16.11], [1.36, 6.62, 17.41], [3.91, 9.17, 17.41], [0.0, 5.26, 18.76], [2.63, 7.89, 18.76], [1.36, 9.17, 20.1], [3.91, 6.62, 20.1], [0.0, 7.89, 21.4], [2.63, 5.26, 21.4], [3.99, 9.25, 22.7], [1.28, 6.54, 22.7], [2.63, 7.89, 24.05], [0.0, 5.26, 24.05], [3.99, 6.54, 25.39], [1.28, 9.25, 25.39], [2.63, 5.24, 26.68], [5.19, 7.97, 26.74], [1.52, 6.79, 27.9], [3.97, 9.35, 28.06], [0.15, 5.23, 28.97], [3.41, 7.38, 29.05], [1.14, 9.26, 31.1], [1.12, 6.18, 31.21], [3.29, 8.52, 31.21], [0.32, 7.73, 44.7], [4.17, 2.47, 44.71], [0.37, 1.15, 44.76], [4.12, 9.04, 44.75], [4.13, 6.42, 44.75], [0.37, 3.78, 44.75], [3.07, 7.73, 43.42], [1.42, 2.47, 43.42], [4.88, 5.1, 43.54], [4.88, -0.16, 43.54], [3.17, 1.12, 43.39], [1.33, 6.38, 43.38], [3.17, 3.81, 43.38], [1.33, 9.07, 43.38], [3.92, 9.07, 41.92], [0.57, 3.8, 41.92], [3.93, 6.39, 41.91], [0.57, 1.13, 41.91], [2.25, 5.1, 41.89], [2.25, -0.16, 41.88], [4.08, 2.47, 41.83], [0.42, 7.73, 41.82], [3.14, 7.73, 40.4], [1.36, 2.47, 40.4], [3.12, 1.12, 40.41], [1.38, 9.08, 40.41], [1.38, 6.38, 40.41], [3.12, 3.82, 40.41], [0.46, 7.73, 38.97], [4.03, 2.47, 38.97], [2.25, 5.1, 38.92], [2.25, -0.16, 38.93], [0.53, 1.12, 38.89], [3.97, 6.38, 38.89], [0.52, 3.82, 38.89], [3.97, 9.08, 38.89], [1.33, 9.09, 37.47], [3.16, 3.82, 37.48], [1.33, 6.37, 37.48], [3.17, 1.1, 37.48], [4.88, 5.1, 37.45], [4.88, -0.17, 37.43], [1.41, 2.46, 37.41], [3.08, 7.73, 37.4], [0.51, 7.73, 35.94], [4.0, 2.45, 35.96], [0.46, 1.1, 35.97], [4.03, 9.08, 35.97], [4.03, 6.39, 35.99], [0.47, 3.81, 35.99], [3.05, 7.72, 34.54], [1.46, 2.45, 34.56], [4.85, 5.07, 34.49], [4.88, -0.18, 34.43], [3.2, 1.14, 34.4], [1.29, 6.41, 34.42], [3.19, 3.76, 34.41], [1.32, 9.06, 34.36], [3.88, 9.05, 33.07], [0.58, 3.79, 33.13], [3.88, 6.34, 33.16], [0.61, 1.12, 33.12], [2.16, 5.06, 33.07], [2.24, -0.12, 33.0], [4.29, 2.46, 32.94], [0.23, 7.72, 32.92]], "largest_force_eV_per_A": 0.063}, "notes_on_the_results": {"known_limit": "Against measurements of liquid metals on crystals with a gap, this method's works of separation did worse than predicting no change. They are those of ideal, clean faces, and can be many times the measured ones, above all on diamond, SiC and nitrides. Our DFT code often warns that a k-mesh, which is shifted off Γ, lacks the crystal's symmetry. For 107 bulk crystals with that warning, the HSE06 gaps were within 0.1 eV of VASP's. Its effect on the slabs is untested. ", "warnings": ["Cu₂ZnGeS₄'s bare levels, and so the dipole, are those of its partly filled plane, and may be far from a real surface's. So may the line-up, where the crystals hardly bond.", "The joined cell has rearranged, moving an atom of S in Cu₂ZnGeS₄ by 2.6 Å, and another search could end elsewhere.", "The crystals have begun to react or mix, and the values include that. These atoms have lost at least half of their shortest bonds to their own crystal, and are bonded to the other: 1 S of Cu₂ZnGeS₄ (from Cu to Ta) and 1 Cu of Cu₂ZnGeS₄ (from S to N)."]}, "run_times": ["structure search with the learned potential PET-MAD and D3 (146 atoms): 465 s on 16 vCPUs (AMD EPYC).", "r²SCAN+rVV10 potentials and edges of a bulk crystal in our DFT code (8 atoms): 7 s on 16 vCPUs (AMD EPYC).", "HSE06 band edges of a bulk crystal in our DFT code (8 atoms): 18 s on 16 vCPUs (AMD EPYC).", "r²SCAN+rVV10 relaxation of a slab in our DFT code, 8 runs (66 to 146 atoms): 90 to 3,025 s each on 16 vCPUs (Intel Xeon).", "r²SCAN+rVV10 single point of a slab in our DFT code, 3 runs (146 atoms): 413 to 462 s each on 60 vCPUs (AMD EPYC, Intel Xeon).", "r²SCAN+rVV10 single point of a slab in our DFT code, 4 runs (66 to 80 atoms): 67 to 119 s each on 16 vCPUs (Intel Xeon)."]}